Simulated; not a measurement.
{"property": "nucleation of a metal on a surface: a small cluster, flat against heaped", "metal": "Pt", "atoms": 2, "substrate": "bare GaN(10-10)", "series": ["Pt clusters on bare GaN(10-10), by the number of atoms", "Clusters of 2 atoms on bare GaN(10-10), by the metal", "Clusters of 2 Pt atoms, by the substrate"], "slab": "The slab was cut from the bulk crystal, with 4 bilayers and a bare, relaxed back. The lowest 2 are held. Its cell has 96 atoms.", "method": "Plane-wave PAW DFT, with a dipole correction, a 2×2 k-mesh and 0.03 eV of Gaussian smearing, from which the energies are extrapolated to none. r²SCAN+rVV10 (cutoff 570 eV) chose the structures. PBEsol (510 eV) and rev-vdW-DF2 (510 eV) relaxed those again wherever they give a value, with no wider search. All are on r²SCAN+rVV10's lattice. HSE06+D3(BJ) (510 eV) gives single points on r²SCAN+rVV10's structures. In the DFT code each final energy had a search for lower electronic states with collinear spins, which doesn't try every magnetic order. There is no spin–orbit, zero-point or thermal term, and no vibrations were calculated. The free atom is in each method's lowest state, which needn't be the real atom's.", "search": "The learned potentials PET-MAD-S v1.6.0 and PET-OMat-S v1.0.0 (with D3) and a third one relaxed 350 random, grown and altered starts, and any that split or came within 4.3 Å of its periodic image was dropped. r²SCAN+rVV10 at 450 eV on a 1×1 k-mesh shifted off Γ began to relax 13 of their low structures, and went on with 3, of which 2 had the full settings. A potential also chose some of the relaxations' steps, but every structure here ends on DFT's own forces (at most 0.06 eV/Å, or 0.08 in the other relaxed methods).", "definitions": "A cluster is heaped if an atom sits on top of others, or stands over 1.2 Å above one and clearly further from the slab, so an upright one counts. Any other is called flat, and can be tilted, puckered or even three-dimensional. Either may be a saddle. One under which a bond of the slab has parted counts apart, as reacted. Reactions, alloying and defects weren't searched for. But for their difference, the energies are of the lower of flat and heaped, and a positive binding is a gain.", "known_errors": "This method missed our own marks against measurements. In r²SCAN+rVV10, dimers' binding on metals had a median error of 47% (0.09 eV; always guessing the measured median gives 34%), too strong in 6 of 14, with the right sign in 10 of 11 changes over 0.1 eV. Lone atoms' binding, nearly all on metals, had a median error of 26% (0.53 eV; always guessing the measured median gives 15%), too strong in 21 of 26, with the right sign in 48 of 62 changes over 0.1 eV. Whether the flat cluster of six is the lower gave the observed wetting in 50 of 59 pairs, and wrongly said 'wets' in 9 and 'does not wet' in 0, while guessing that metals alone are wetted gets 50. No nitride, silica or passivated face was among these. A search of twice the effort from another seed, on 25 random pairs of this sort, ended over 0.1 eV lower for 8 of 129 structures and as much higher for 1 (by at most 1.2 eV, or 11% of that one's binding against free atoms). It found 6 forms that the first hadn't, and missed 3. With a denser mesh (and a metal one layer thicker) or a wider sheet, the binding per atom of 12 clusters of four against free atoms moved by at most 0.09 eV (2%). Heaped less flat moved by at most 0.11 eV (10% of its mean size), but for one case whose new search missed the lowest heap, by 2.0 eV.", "doubts": ["Some of these results are doubtful; see the notes after them."], "energies_eV": {"heaped less flat, for the whole cluster (positive if flat is lower)": {"r²SCAN+rVV10": 1.77, "PBEsol": 1.72, "rev-vdW-DF2": 1.66, "HSE06+D3(BJ)": 1.82}, "binding per atom, against lone adatoms": {"r²SCAN+rVV10": 0.32, "PBEsol": 0.3, "rev-vdW-DF2": 0.22, "HSE06+D3(BJ)": 0.22}, "binding of the last atom, against a lone adatom": {"r²SCAN+rVV10": 0.64, "PBEsol": 0.6, "rev-vdW-DF2": 0.44, "HSE06+D3(BJ)": 0.45}, "energy per atom over the bulk metal": {"r²SCAN+rVV10": 1.71, "PBEsol": 1.88, "rev-vdW-DF2": 1.65}, "binding per atom, against free atoms": {"r²SCAN+rVV10": 4.4, "PBEsol": 4.53, "rev-vdW-DF2": 4.26, "HSE06+D3(BJ)": 4.04}}, "agreement_on_the_sign": {"heaped less flat, for the whole cluster (positive if flat is lower)": "all 4 methods agree", "binding per atom, against lone adatoms": "all 4 methods agree"}, "structures_in_r²SCAN+rVV10": {"surface_cell_ang": [[10.85, 0.0], [-4.94, 9.09]], "flat": {"shape": "a line", "raised_atoms": 0, "distances_between_neighbours_ang": [2.51], "each_atom's_nearest_in_the_slab_ang": ["N 2.08", "N 2.09"], "heights_over_the_clean_slab's_highest_atom_but_H_ang": [1.62, 1.62], "largest_move_of_a_slab_atom_but_H_ang": 0.31, "bader_charge_e": -0.21, "atoms'_Hirshfeld_moments_muB": [0.8, 0.8], "moment_of_the_cell_muB": 2.0, "highest_filled_and_lowest_empty_level_on_the_mesh_from_the_vacuum_eV": [-5.15, -4.19], "binding_within_the_cluster_lifted_off_and_frozen_eV": 3.3, "binding_of_that_frozen_cluster_to_the_slab_eV": 5.5, "distance_to_its_periodic_image_ang": 8.7, "atoms_from_its_middle_ang": ["Pt -1.10 -0.60 0.00", "Pt 1.10 0.60 0.00"], "nearest_slab_atoms_ang": ["N -0.79 -1.90 -1.60", "N 2.01 -0.38 -1.60", "Ga 0.45 2.42 -1.59", "Ga -2.27 0.94 -1.59", "Ga 0.30 -0.56 -2.55", "N -0.61 1.11 -2.62", "Ga 3.17 0.95 -2.46", "Ga -2.53 -2.14 -2.46", "N 2.20 2.61 -2.51", "N -3.39 -0.42 -2.51"]}, "heaped": {"shape": "a line", "raised_atoms": 1, "distances_between_neighbours_ang": [2.33], "each_atom's_nearest_in_the_slab_ang": ["Ga 3.98", "N 2.04"], "heights_over_the_clean_slab's_highest_atom_but_H_ang": [3.89, 1.9], "largest_move_of_a_slab_atom_but_H_ang": 0.22, "bader_charge_e": -0.15, "atoms'_Hirshfeld_moments_muB": [1.2, 0.7], "moment_of_the_cell_muB": 2.0, "highest_filled_and_lowest_empty_level_on_the_mesh_from_the_vacuum_eV": [-5.69, -4.69], "binding_within_the_cluster_lifted_off_and_frozen_eV": 3.69, "binding_of_that_frozen_cluster_to_the_slab_eV": 3.33, "distance_to_its_periodic_image_ang": 9.3, "atoms_from_its_middle_ang": ["Pt 0.29 -0.53 0.99", "Pt -0.29 0.53 -0.99"], "nearest_slab_atoms_ang": ["N -0.61 1.11 -2.92", "Ga 0.33 -0.62 -2.99"]}}, "states_in_HSE06+D3(BJ)": {"flat": {"moment_of_the_cell_muB": 2.0, "highest_filled_and_lowest_empty_level_on_the_mesh_from_the_vacuum_eV": [-5.22, -3.68]}, "heaped": {"moment_of_the_cell_muB": 2.0, "highest_filled_and_lowest_empty_level_on_the_mesh_from_the_vacuum_eV": [-5.95, -4.13]}, "clean slab": {"band_edges_from_the_vacuum_on_a_2x2_mesh_through_Gamma_eV": [-6.27, -3.46]}, "D3's_part_of_heaped_less_flat_which_can_jump_with_coordination_eV": 0.35}, "lone_adatom": {"binding_against_the_free_atom_eV": {"r²SCAN+rVV10": 4.08, "PBEsol": 4.23, "rev-vdW-DF2": 4.04, "HSE06+D3(BJ)": 3.81}, "in_r²SCAN+rVV10": {"each_atom's_nearest_in_the_slab_ang": ["N 1.96"], "heights_over_the_clean_slab's_highest_atom_but_H_ang": [1.57], "largest_move_of_a_slab_atom_but_H_ang": 0.34, "bader_charge_e": -0.15, "atoms'_Hirshfeld_moments_muB": [0.0], "moment_of_the_cell_muB": 0.0, "highest_filled_and_lowest_empty_level_on_the_mesh_from_the_vacuum_eV": [-5.45, -3.86]}}, "free_atom's_unpaired_electrons": {"r²SCAN+rVV10": 2.0, "PBEsol": 2.0, "rev-vdW-DF2": 2.0, "HSE06+D3(BJ)": 2.0}, "bulk_metal_cohesive_energy_eV": {"r²SCAN+rVV10": 6.11, "PBEsol": 6.41, "rev-vdW-DF2": 5.9}, "clean_slab_in_r²SCAN+rVV10": {"band_edges_from_the_vacuum_on_a_2x2_mesh_through_Gamma_eV": [-5.87, -3.91]}, "notes_on_the_results": {"doubts": ["The program questioned the state or energy of the free atom in PBEsol (fractionally_occupied_shell) and the free atom in rev-vdW-DF2 (fractionally_occupied_shell)."]}, "run_times": ["relaxations with a learned potential, and not DFT, 5 runs (97 to 98 atoms): 1 to 11 s each on one shared H100.", "search for a cluster's structures on the learned potential PET-MAD-S v1.6.0, 2 runs (97 to 98 atoms): 238 to 407 s each on 8 vCPUs (AMD EPYC).", "search for a cluster's structures on the learned potential PET-OMat-S v1.0.0, 2 runs (97 to 98 atoms): 117 to 481 s each on 8 vCPUs (AMD EPYC, Intel Xeon).", "r²SCAN+rVV10 points of a first look at a cluster, in the DFT code, 10 runs (97 to 98 atoms): 86 to 409 s each on 8 vCPUs (AMD EPYC, AMD EPYC 9755, Intel Xeon).", "r²SCAN+rVV10 points of a first look at a cluster (first steps chosen on PET-MAD-S v1.6.0, corrected to them), in the DFT code, 4 runs (97 to 98 atoms): 190 to 273 s each on 8 vCPUs (AMD EPYC, AMD EPYC 9755).", "r²SCAN+rVV10 points of a first look at a cluster (first steps chosen on PET-OMat-S v1.0.0, corrected to them), in the DFT code, 5 runs (97 to 98 atoms): 159 to 519 s each on 8 vCPUs (AMD EPYC, Intel Xeon).", "r²SCAN+rVV10 points that relax a cluster (first steps chosen on PET-OMat-S v1.0.0, corrected to them), in the DFT code (98 atoms): 1,564 s on 8 vCPUs (Intel Xeon).", "r²SCAN+rVV10 points that relax a cluster, with the search for lower states, in the DFT code, 3 runs (97 to 98 atoms): 436 to 682 s each on 16 vCPUs (AMD EPYC, AMD EPYC 9755).", "PBEsol points that relax a cluster, with the search for lower states, in the DFT code, 3 runs (97 to 98 atoms): 170 to 419 s each on 16 vCPUs (AMD EPYC, Intel Xeon).", "rev-vdW-DF2 points that relax a cluster, with the search for lower states, in the DFT code, 3 runs (97 to 98 atoms): 185 to 568 s each on 16 vCPUs (AMD EPYC, AMD EPYC 9755, Intel Xeon 6975P-C).", "HSE06+D3(BJ) single point of a cluster on its slab, with the search for lower states, in the DFT code, 3 runs (97 to 98 atoms): 1,503 to 5,263 s each on 32 vCPUs (AMD EPYC, AMD EPYC 9755).", "r²SCAN+rVV10 single points of a cluster lifted off its slab, with the search for lower states, in the DFT code, 2 runs (2 atoms): 140 to 245 s each on 8 vCPUs (Intel Xeon).", "r²SCAN+rVV10 relaxation of a clean slab (96 atoms): 117 s on 16 vCPUs (AMD EPYC).", "test of whether clusters break a slab's bonds, on the learned potential PET-MAD-S v1.6.0 (100 atoms): 158 s on 4 vCPUs (AMD EPYC).", "test of whether clusters break a slab's bonds, on the learned potential PET-OMat-S v1.0.0 (100 atoms): 98 s on 4 vCPUs (AMD EPYC).", "drawing of a cluster's random starts, 14 runs (97 to 102 atoms): 2 to 3 s each on 4 vCPUs (AMD EPYC, Intel Xeon).", "PBEsol relaxation of a clean slab, 2 runs (96 atoms): 19 to 77 s each on 16 vCPUs (AMD EPYC).", "rev-vdW-DF2 relaxation of a clean slab, 2 runs (96 atoms): 31 to 127 s each on 16 vCPUs (AMD EPYC).", "r²SCAN+rVV10 single point of a clean slab, with the search for lower states, in the DFT code (96 atoms): 174 s on 16 vCPUs (AMD EPYC).", "r²SCAN+rVV10 states of a free atom in the DFT code (1 atoms): 323 s on 8 vCPUs (AMD EPYC).", "r²SCAN+rVV10 relaxation of a bulk metal in the DFT code (1 atoms): 10 s on 8 vCPUs (AMD EPYC).", "r²SCAN+rVV10 single point of a clean slab, for its band edges, in the DFT code (96 atoms): 9 s on one H200.", "PBEsol single point of a clean slab, with the search for lower states, in the DFT code (96 atoms): 59 s on 16 vCPUs (AMD EPYC).", "PBEsol states of a free atom in the DFT code (1 atoms): 22 s on 8 vCPUs (AMD EPYC).", "PBEsol relaxation of a bulk metal in the DFT code (1 atoms): 7 s on 8 vCPUs (AMD EPYC).", "rev-vdW-DF2 single point of a clean slab, with the search for lower states, in the DFT code (96 atoms): 70 s on 16 vCPUs (AMD EPYC).", "rev-vdW-DF2 states of a free atom in the DFT code (1 atoms): 52 s on 8 vCPUs (AMD EPYC).", "rev-vdW-DF2 relaxation of a bulk metal in the DFT code (1 atoms): 14 s on 8 vCPUs (AMD EPYC).", "HSE06+D3(BJ) single point of a clean slab, with the search for lower states, in the DFT code (96 atoms): 40 s on one H100.", "HSE06+D3(BJ) states of a free atom in the DFT code (1 atoms): 70 s on 8 vCPUs (AMD EPYC).", "HSE06+D3(BJ) single point of a clean slab, for its band edges, in the DFT code (96 atoms): 11 s on one H100."]}